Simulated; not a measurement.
{"material": "Pnma Bi₂S₃(100) on Pa-3 PtP₂(110)", "family": "junctions of semiconductors and insulators", "design": {"substrate": "PtP2", "film": "Bi2S3", "fit": 1}, "method": "One abrupt interface between two stoichiometric slabs in vacuum, at 0 K, with the film strained to the substrate. Indices are on the axes of each space group's standard setting. Each crystal was relaxed beforehand in r²SCAN+rVV10 in VASP. The learned potential PET-MAD ranked its faces and endings, and with D3 chose the arrangement, and but for magnetic metals and some other magnets set the film's thinning and inner displacements and each slab's far face, which DFT holds as they are. r²SCAN+rVV10 in our DFT code (PAW, 480 eV, dipole correction) relaxed up to 6 Å on each side of the interface, and the same atoms of each slab alone, for up to three pairs of endings. The values are those of the pair with the highest work of separation less the cost of its two cuts, which is the potential's less what the bare slabs gain in DFT. Band edges are those of the unstrained bulk crystals in HSE06, plus any spin–orbit shift, lined up by the atoms' potentials in each slab's middle, and followed to the interface along any field there. The spin–orbit shifts of PtP₂ and Bi₂S₃ are HSE06's own, on that build. They're how far the whole zone's edges move, against the mean potential, when the coupling is turned on.", "check_against_measurements": {"summary": "The valence offsets were compared with published measurements on 103 pairs, whatever face was measured, and the conduction offsets on 40, many of them derived from measured gaps. They were 0.91 and 0.93 eV off (root mean square). Half of the valence offsets were within 0.38 eV, but 19 missed by over 1 eV, and the worst by 3.9 eV. Sorted afterwards, those with a face that is said to be made neutral by a partly filled plane, or with a warning of a field, did no better than predicting no change, and those with a gap of over 6 eV were about 1.2 eV off. The work and the dipole are unchecked. About a fifth of the library was added after this comparison: most of its magnets, ordered alloys and semimetals, every crystal of over 24 atoms, and those with Pr, Nd or a noble gas.", "properties": {"valence offset": {"bar": "missed, with a mean error in a change of 0.92 eV, against a bar of 0.35 and 1.76 for predicting no change", "least_change_taken_as_resolved": "0.95 eV"}, "conduction offset": {"bar": "missed, with a mean error in a change of 0.70 eV, against a bar of 0.35 and 1.42 for predicting no change", "least_change_taken_as_resolved": "0.95 eV"}}}, "warnings": ["Nothing tests how far the two crystals would react in time, or whether this interface could be grown. Other faces, endings or oxygen contents can give very different values."], "caution": "Some of these results are doubtful; see the notes after them.", "substrate": {"formula": "PtP2", "space_group": "Pa-3", "lattice_lengths_A": [5.713, 5.713, 5.713], "face": "(110)", "cells_in_the_ending": 1, "outer_planes_before_relaxing": "P, Pt₂P₂ at 0.9 Å, P₂ at 1.9 Å, Pt₂P₂ at 2.9 Å (the cut goes through a plane of P₂, and leaves it partly filled, with P)", "on_the_relaxed_bare_face": "each element's outermost atom lies at a depth of 0.0 Å for P and 1.0 Å for Pt", "hse06_gap_eV": 1.72, "r2scan_rvv10_gap_without_spin_orbit_coupling_eV": 1.41, "spin_orbit_coupling_included": true, "bare_ionisation_energy_eV": 5.8, "bare_electron_affinity_eV": 4.07}, "film": {"formula": "Bi2S3", "space_group": "Pnma", "lattice_lengths_A": [11.379, 3.986, 11.102], "face": "(100)", "cells_in_the_ending": 1, "outer_planes_before_relaxing": "S, Bi at 0.6 Å, S at 1.0 Å, S at 1.9 Å", "on_the_relaxed_bare_face": "each element's outermost atom lies at a depth of 0.0 Å for S and 0.7 Å for Bi", "note": "The lattice lengths are the unstrained crystal's, and the bare levels the strained film's.", "hse06_gap_eV": 1.47, "r2scan_rvv10_gap_without_spin_orbit_coupling_eV": 1.64, "spin_orbit_coupling_included": true, "bare_ionisation_energy_eV": 6.15, "bare_electron_affinity_eV": 4.68}, "fit": "2 cells of Bi₂S₃(100) on 2 of PtP₂(110), with [010] along [1-10], in 92.3 Å² and 212 atoms; the film is strained by +2.9% and +1.3% in the plane and −1.4% along its normal", "values": {"valence_offset_eV": -0.36, "conduction_offset_eV": -0.61, "work_of_separation_J_per_m2": 0.82, "shortest_distance_across_A": 2.13, "interface_dipole_eV": -0.0, "alignment": "staggered (type II), with the lower conduction edge in Bi₂S₃ and the higher valence edge in PtP₂"}, "standard_errors": {}, "definitions": {"valence_offset_eV": "The film's valence edge less the substrate's.", "conduction_offset_eV": "The film's conduction edge less the substrate's.", "work_of_separation_J_per_m2": "The energy to part the interface into two relaxed slabs, with the film still strained.", "shortest_distance_across_A": "The shortest distance between an atom of the substrate and one of the film.", "interface_dipole_eV": "How far joining raises the film's levels against the substrate's, from where a common vacuum level puts them."}, "search": ["the learned potential PET-MAD, with D3's dispersion, relaxed 32 placings, and has a work of separation of 0.91 J/m² for this one", "PtP₂ ends, before relaxing and in one cell of its face, in P, Pt₂P₂ at 0.9 Å, P₂ at 1.9 Å, Pt₂P₂ at 2.9 Å (the cut goes through a plane of P₂, and leaves it partly filled, with P)", "Bi₂S₃ ends, before relaxing and in one cell of its face, in S, Bi at 0.6 Å, S at 1.0 Å, S at 1.9 Å"], "other_endings": [], "bonding": "shortest distance across 2.13 Å (S–P, the film's atom first); contacts within 1.17 times their covalent radii and 0.7 Å of both atoms' shortest: S–P 2.2 per nm² at 2.13–2.18 Å, S–Pt 3.2 per nm² at 2.42–2.51 Å, Bi–P 2.2 per nm² at 2.75–2.80 Å, Bi–Pt 1.1 per nm² at 2.86 Å", "structure": {"cell_A": [[0.0, 8.079, 0.0], [-11.426, 0.0, 0.0], [0.0, 0.0, 60.48]], "symbols": "P Pt Pt P P P P Pt Pt P P P P Pt Pt P P P P Pt Pt P P P P Pt Pt P P P P Pt Pt P P P P Pt Pt P P P P Pt Pt P P P P Pt Pt P P P P Pt Pt P P P P Pt Pt P P P P Pt Pt P P P P Pt Pt P P P P Pt Pt P P P P Pt Pt P P P P Pt Pt P P P P Pt Pt P P P P Pt Pt P P P P Pt Pt P P P P Pt Pt P P P P Pt Pt P P P P Pt Pt P P P S Bi S S Bi Bi S S Bi S S Bi S S Bi Bi S S Bi S S Bi S S Bi Bi S S Bi S S Bi S S Bi Bi S S Bi S S Bi S S Bi Bi S S Bi S S Bi S S Bi Bi S S Bi S S Bi S S Bi Bi S S Bi S S Bi S S Bi Bi S S Bi S", "substrate_atoms": 132, "positions_from_the_learned_potential_A": [[-2.16, 0.91, 7.86], [-5.67, 3.97, 8.86], [-5.82, 0.21, 8.83], [-3.5, 4.77, 8.57], [-2.12, 3.02, 8.8], [-3.52, 0.08, 9.46], [-0.63, 6.11, 9.64], [-2.87, 2.01, 10.84], [-2.84, 6.04, 10.59], [-0.65, 1.16, 10.81], [-5.05, 2.87, 10.74], [-5.1, 6.07, 11.48], [-2.23, 4.07, 11.83], [-5.71, 8.06, 12.73], [-5.72, 4.06, 12.7], [-3.5, 0.84, 12.76], [-2.24, 7.16, 12.69], [-3.48, 4.04, 13.61], [-0.63, 2.02, 13.85], [-2.86, 6.06, 14.74], [-2.86, 2.02, 14.74], [-0.63, 5.17, 14.74], [-5.08, 6.95, 14.74], [-5.08, 2.02, 15.63], [-2.23, 0.0, 15.87], [-5.71, 4.04, 16.76], [-5.71, 0.0, 16.76], [-3.48, 4.93, 16.76], [-2.23, 3.15, 16.76], [-3.48, 0.0, 17.65], [-0.63, 6.06, 17.89], [-2.86, 2.02, 18.78], [-2.86, 6.06, 18.78], [-0.63, 1.13, 18.78], [-5.08, 2.91, 18.78], [-5.08, 6.06, 19.67], [-2.23, 4.04, 19.91], [-5.71, 0.0, 20.8], [-5.71, 4.04, 20.8], [-3.48, 0.89, 20.8], [-2.23, 7.19, 20.8], [-3.48, 4.04, 21.69], [-0.63, 2.02, 21.93], [-2.86, 6.06, 22.82], [-2.86, 2.02, 22.82], [-0.63, 5.17, 22.82], [-5.08, 6.95, 22.82], [-5.08, 2.02, 23.7], [-2.23, 0.0, 23.95], [-5.71, 4.04, 24.82], [-5.72, 8.08, 24.83], [-3.48, 4.94, 24.85], [-2.22, 3.17, 24.83], [-3.49, 8.07, 25.71], [-0.6, 6.06, 26.03], [-2.85, 2.03, 26.83], [-2.86, 6.06, 26.89], [-0.61, 1.14, 26.85], [-5.09, 2.91, 26.82], [-5.12, 6.04, 27.7], [-2.19, 4.01, 28.03], [-5.71, 0.01, 28.72], [-5.74, 4.07, 28.8], [-3.56, 0.85, 28.69], [-2.15, 7.25, 28.89], [-3.64, 4.04, 29.71], [-7.87, 0.91, 7.86], [-11.38, 3.97, 8.86], [-0.11, 0.21, 8.83], [-9.22, 4.77, 8.57], [-7.84, 3.02, 8.8], [-9.23, 0.08, 9.46], [-6.35, 6.11, 9.64], [-8.58, 2.01, 10.84], [-8.55, 6.04, 10.59], [-6.37, 1.16, 10.81], [-10.76, 2.87, 10.74], [-10.81, 6.07, 11.48], [-7.95, 4.07, 11.83], [-0.0, 8.06, 12.73], [-0.0, 4.06, 12.7], [-9.21, 0.84, 12.76], [-7.95, 7.16, 12.69], [-9.2, 4.04, 13.61], [-6.34, 2.02, 13.85], [-8.57, 6.06, 14.74], [-8.57, 2.02, 14.74], [-6.34, 5.17, 14.74], [-10.8, 6.95, 14.74], [-10.8, 2.02, 15.63], [-7.94, 0.0, 15.87], [0.0, 4.04, 16.76], [0.0, 0.0, 16.76], [-9.2, 4.93, 16.76], [-7.94, 3.15, 16.76], [-9.2, 0.0, 17.65], [-6.34, 6.06, 17.89], [-8.57, 2.02, 18.78], [-8.57, 6.06, 18.78], [-6.34, 1.13, 18.78], [-10.8, 2.91, 18.78], [-10.8, 6.06, 19.67], [-7.94, 4.04, 19.91], [0.0, 0.0, 20.8], [0.0, 4.04, 20.8], [-9.2, 0.89, 20.8], [-7.94, 7.19, 20.8], [-9.2, 4.04, 21.69], [-6.34, 2.02, 21.93], [-8.57, 6.06, 22.82], [-8.57, 2.02, 22.82], [-6.34, 5.17, 22.82], [-10.8, 6.95, 22.82], [-10.8, 2.02, 23.7], [-7.94, 0.0, 23.95], [-0.0, 4.05, 24.84], [-11.42, 8.07, 24.84], [-9.2, 4.94, 24.86], [-7.93, 3.17, 24.8], [-9.2, 8.06, 25.72], [-6.38, 6.06, 25.96], [-8.56, 2.0, 26.74], [-8.61, 6.08, 26.93], [-6.36, 1.15, 26.83], [-10.79, 2.9, 26.81], [-10.79, 6.07, 27.87], [-7.96, 3.95, 28.06], [-0.03, 0.11, 28.86], [-11.36, 3.88, 28.83], [-9.3, 1.03, 28.78], [-7.94, 7.31, 28.99], [-9.27, 3.18, 29.71], [-9.94, 0.92, 52.62], [-0.15, 6.97, 51.92], [-6.98, 6.98, 51.71], [-2.16, 0.92, 50.79], [-8.16, 0.92, 50.51], [-4.32, 6.97, 49.97], [-10.66, 6.98, 49.56], [-5.68, 0.92, 48.85], [-1.03, 0.91, 48.44], [-2.83, 6.98, 47.79], [-8.55, 0.92, 46.98], [-6.77, 6.98, 46.35], [-11.42, 6.97, 45.93], [-4.94, 0.91, 45.16], [-10.1, 0.91, 44.77], [-2.68, 6.97, 44.38], [-7.84, 6.98, 44.0], [-1.36, 0.92, 43.23], [-6.02, 0.9, 42.8], [-4.24, 6.96, 42.18], [-9.94, 0.91, 41.36], [-0.3, 6.96, 40.75], [-7.07, 6.97, 40.32], [-2.12, 0.92, 39.54], [-8.39, 0.92, 39.16], [-4.38, 6.96, 38.77], [-10.65, 6.97, 38.39], [-5.7, 0.91, 37.62], [-1.04, 0.92, 37.19], [-2.82, 6.98, 36.57], [-8.28, 1.13, 35.94], [-6.45, 7.42, 35.04], [-0.08, 7.17, 34.69], [-4.92, 1.31, 33.77], [-9.83, 1.06, 33.91], [-2.6, 6.11, 31.33], [-7.94, 7.53, 32.8], [-0.19, 0.31, 31.3], [-6.39, 1.37, 31.68], [-5.12, 7.17, 30.86], [-9.94, 4.96, 52.62], [-0.15, 2.93, 51.92], [-6.98, 2.94, 51.71], [-2.16, 4.96, 50.79], [-8.16, 4.96, 50.51], [-4.32, 2.93, 49.97], [-10.66, 2.94, 49.56], [-5.68, 4.96, 48.85], [-1.03, 4.95, 48.44], [-2.83, 2.94, 47.79], [-8.55, 4.96, 46.98], [-6.77, 2.94, 46.35], [-11.42, 2.93, 45.93], [-4.94, 4.95, 45.16], [-10.1, 4.95, 44.77], [-2.68, 2.94, 44.38], [-7.84, 2.94, 44.0], [-1.36, 4.96, 43.23], [-6.02, 4.94, 42.8], [-4.24, 2.93, 42.18], [-9.94, 4.94, 41.36], [-0.3, 2.92, 40.75], [-7.07, 2.94, 40.32], [-2.12, 4.96, 39.54], [-8.39, 4.96, 39.16], [-4.38, 2.92, 38.77], [-10.65, 2.93, 38.39], [-5.7, 4.95, 37.62], [-1.04, 4.96, 37.19], [-2.82, 2.94, 36.57], [-8.37, 5.34, 35.72], [-6.45, 3.46, 34.98], [-0.03, 3.3, 34.62], [-5.21, 5.12, 33.3], [-10.0, 5.32, 33.7], [-1.43, 2.32, 32.45], [-8.05, 3.14, 32.91], [-0.47, 4.36, 31.12], [-6.88, 5.2, 31.13], [-3.42, 2.09, 30.5]], "relaxed_positions_A": [[-2.16, 0.91, 7.86], [-5.67, 3.97, 8.86], [-5.82, 0.21, 8.83], [-3.5, 4.77, 8.57], [-2.12, 3.02, 8.8], [-3.52, 0.08, 9.46], [-0.63, 6.11, 9.64], [-2.87, 2.01, 10.84], [-2.84, 6.04, 10.59], [-0.65, 1.16, 10.81], [-5.05, 2.87, 10.74], [-5.1, 6.07, 11.48], [-2.23, 4.07, 11.83], [-5.71, 8.06, 12.73], [-5.72, 4.06, 12.7], [-3.5, 0.84, 12.76], [-2.24, 7.16, 12.69], [-3.48, 4.04, 13.61], [-0.63, 2.02, 13.85], [-2.86, 6.06, 14.74], [-2.86, 2.02, 14.74], [-0.63, 5.17, 14.74], [-5.08, 6.95, 14.74], [-5.08, 2.02, 15.63], [-2.23, 0.0, 15.87], [-5.71, 4.04, 16.76], [-5.71, 0.0, 16.76], [-3.48, 4.93, 16.76], [-2.23, 3.15, 16.76], [-3.48, 0.0, 17.65], [-0.63, 6.06, 17.89], [-2.86, 2.02, 18.78], [-2.86, 6.06, 18.78], [-0.63, 1.13, 18.78], [-5.08, 2.91, 18.78], [-5.08, 6.06, 19.67], [-2.23, 4.04, 19.91], [-5.71, 0.0, 20.8], [-5.71, 4.04, 20.8], [-3.48, 0.89, 20.8], [-2.23, 7.19, 20.8], [-3.48, 4.04, 21.69], [-0.63, 2.02, 21.93], [-2.86, 6.06, 22.82], [-2.86, 2.02, 22.82], [-0.63, 5.17, 22.82], [-5.08, 6.95, 22.82], [-5.08, 2.02, 23.7], [-2.23, 0.0, 23.95], [-5.72, 4.05, 24.82], [-5.72, 8.08, 24.83], [-3.49, 4.94, 24.86], [-2.23, 3.17, 24.83], [-3.5, 8.07, 25.72], [-0.6, 6.06, 26.06], [-2.86, 2.03, 26.83], [-2.87, 6.06, 26.9], [-0.62, 1.14, 26.86], [-5.1, 2.92, 26.83], [-5.12, 6.02, 27.76], [-2.19, 4.01, 28.04], [-5.75, 0.04, 28.74], [-5.75, 4.01, 28.82], [-3.58, 0.86, 28.72], [-2.16, 7.27, 28.91], [-3.64, 4.03, 29.72], [-7.87, 0.91, 7.86], [-11.38, 3.97, 8.86], [-0.11, 0.21, 8.83], [-9.22, 4.77, 8.57], [-7.84, 3.02, 8.8], [-9.23, 0.08, 9.46], [-6.35, 6.11, 9.64], [-8.58, 2.01, 10.84], [-8.55, 6.04, 10.59], [-6.37, 1.16, 10.81], [-10.76, 2.87, 10.74], [-10.81, 6.07, 11.48], [-7.95, 4.07, 11.83], [-0.0, 8.06, 12.73], [-0.0, 4.06, 12.7], [-9.21, 0.84, 12.76], [-7.95, 7.16, 12.69], [-9.2, 4.04, 13.61], [-6.34, 2.02, 13.85], [-8.57, 6.06, 14.74], [-8.57, 2.02, 14.74], [-6.34, 5.17, 14.74], [-10.8, 6.95, 14.74], [-10.8, 2.02, 15.63], [-7.94, 0.0, 15.87], [0.0, 4.04, 16.76], [0.0, 0.0, 16.76], [-9.2, 4.93, 16.76], [-7.94, 3.15, 16.76], [-9.2, 0.0, 17.65], [-6.34, 6.06, 17.89], [-8.57, 2.02, 18.78], [-8.57, 6.06, 18.78], [-6.34, 1.13, 18.78], [-10.8, 2.91, 18.78], [-10.8, 6.06, 19.67], [-7.94, 4.04, 19.91], [0.0, 0.0, 20.8], [0.0, 4.04, 20.8], [-9.2, 0.89, 20.8], [-7.94, 7.19, 20.8], [-9.2, 4.04, 21.69], [-6.34, 2.02, 21.93], [-8.57, 6.06, 22.82], [-8.57, 2.02, 22.82], [-6.34, 5.17, 22.82], [-10.8, 6.95, 22.82], [-10.8, 2.02, 23.7], [-7.94, 0.0, 23.95], [-0.0, 4.05, 24.85], [-11.42, 8.06, 24.85], [-9.2, 4.95, 24.86], [-7.94, 3.17, 24.8], [-9.21, 8.06, 25.72], [-6.38, 6.06, 25.98], [-8.57, 2.01, 26.75], [-8.62, 6.09, 26.93], [-6.37, 1.16, 26.83], [-10.79, 2.9, 26.81], [-10.78, 6.07, 27.93], [-7.98, 3.96, 28.07], [-0.03, 0.16, 28.87], [-11.37, 3.83, 28.84], [-9.27, 1.06, 28.8], [-7.97, 7.31, 29.03], [-9.24, 3.19, 29.75], [-9.9, 0.92, 52.7], [-0.11, 6.97, 51.99], [-6.93, 6.98, 51.78], [-2.12, 0.92, 50.86], [-8.11, 0.92, 50.58], [-4.28, 6.97, 50.05], [-10.61, 6.98, 49.63], [-5.64, 0.92, 48.92], [-0.99, 0.91, 48.52], [-2.78, 6.98, 47.86], [-8.51, 0.92, 47.05], [-6.72, 6.98, 46.43], [-11.37, 6.97, 46.0], [-4.9, 0.91, 45.23], [-10.06, 0.91, 44.85], [-2.63, 6.97, 44.46], [-7.79, 6.98, 44.07], [-1.32, 0.92, 43.3], [-5.98, 0.9, 42.87], [-4.19, 6.96, 42.26], [-9.9, 0.9, 41.44], [-0.26, 6.96, 40.82], [-7.03, 6.97, 40.39], [-2.08, 0.92, 39.62], [-8.34, 0.92, 39.24], [-4.34, 6.96, 38.85], [-10.61, 6.97, 38.46], [-5.66, 0.91, 37.69], [-1.0, 0.92, 37.26], [-2.78, 6.98, 36.65], [-8.27, 1.13, 36.04], [-6.44, 7.45, 35.19], [-0.05, 7.13, 34.73], [-4.86, 1.27, 33.92], [-9.8, 1.01, 33.96], [-2.62, 6.06, 31.34], [-7.89, 7.52, 32.9], [-0.12, 0.39, 31.37], [-6.31, 1.33, 31.83], [-5.13, 7.15, 30.86], [-9.9, 4.96, 52.7], [-0.11, 2.93, 51.99], [-6.93, 2.94, 51.78], [-2.12, 4.96, 50.86], [-8.11, 4.96, 50.58], [-4.28, 2.93, 50.05], [-10.61, 2.94, 49.63], [-5.64, 4.96, 48.92], [-0.99, 4.95, 48.52], [-2.78, 2.94, 47.86], [-8.51, 4.96, 47.05], [-6.72, 2.94, 46.43], [-11.37, 2.93, 46.0], [-4.9, 4.95, 45.23], [-10.06, 4.95, 44.85], [-2.63, 2.93, 44.46], [-7.79, 2.94, 44.07], [-1.32, 4.96, 43.3], [-5.98, 4.94, 42.87], [-4.19, 2.92, 42.26], [-9.9, 4.94, 41.44], [-0.26, 2.92, 40.82], [-7.03, 2.93, 40.39], [-2.08, 4.95, 39.62], [-8.34, 4.96, 39.24], [-4.34, 2.92, 38.85], [-10.61, 2.93, 38.46], [-5.66, 4.95, 37.69], [-1.0, 4.96, 37.26], [-2.78, 2.94, 36.65], [-8.34, 5.31, 35.77], [-6.38, 3.48, 35.06], [-0.01, 3.3, 34.67], [-5.17, 5.08, 33.33], [-9.95, 5.29, 33.74], [-1.4, 2.33, 32.52], [-8.0, 3.09, 33.01], [-0.44, 4.35, 31.16], [-6.9, 5.13, 31.19], [-3.39, 2.07, 30.53]], "largest_force_eV_per_A": 0.03}, "notes_on_the_results": {"warnings": ["Alone, the slab of PtP₂ has states deep in its gap, as a face that isn't fully reconstructed does. Its bare levels, the dipole and the work may therefore be far from a real surface's, and so may the line-up where the crystals hardly bond.", "The joined cell has rearranged, moving an atom of Bi in Bi₂S₃ by 2.1 Å, and another search could end elsewhere.", "The comparison with measurements had no search of the whole zone, and took every spin–orbit shift from r²SCAN, so it doesn't test how the edges of PtP₂ and Bi₂S₃ are found here."]}, "run_times": ["structure search with the learned potential PET-MAD and D3 (212 atoms): 651 s on 16 vCPUs (AMD EPYC).", "r²SCAN+rVV10 potentials and edges of a bulk crystal in our DFT code, 2 runs (12 to 20 atoms): 4 to 10 s each on 16 vCPUs (AMD EPYC, Intel Xeon).", "HSE06 band edges of a bulk crystal in our DFT code (12 atoms): 7 s on 16 vCPUs (AMD EPYC).", "HSE06 band edges of a bulk crystal in our DFT code (20 atoms): 10 s on 60 vCPUs (AMD EPYC).", "r²SCAN+rVV10 relaxation of a slab in our DFT code, 3 runs (80 to 212 atoms): 89 to 436 s each on 16 vCPUs (AMD EPYC).", "r²SCAN+rVV10 single point of a slab in our DFT code, 3 runs (80 to 212 atoms): 50 to 431 s each on 16 vCPUs (AMD EPYC, Intel Xeon).", "HSE06 band edges of PtP₂, at listed points and over the zone, in our DFT code (12 atoms): 14 s on 16 vCPUs (AMD EPYC).", "HSE06 band edges of PtP₂ over the zone, without and with spin–orbit coupling, each started from r²SCAN, in our DFT code (12 atoms): 183 s on 16 vCPUs (Intel Xeon).", "HSE06 band edges of Bi₂S₃, at listed points and over the zone, in our DFT code (20 atoms): 26 s on 16 vCPUs (AMD EPYC).", "HSE06 band edges of Bi₂S₃ over the zone, without and with spin–orbit coupling, each started from r²SCAN, in our DFT code (20 atoms): 191 s on 16 vCPUs (Intel Xeon)."]}